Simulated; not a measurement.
{"reaction": "RhCp(CO)2 + Al(CH3)3 → Rh(CH3)(CO)2 + Al(CH3)2Cp", "what": "Exchange of ligands in the gas: Cp on Rh changes places with CH3 on the Al of Al(CH3)3.", "abbreviations": {"Cp": "cyclopentadienyl, C5H5"}, "about": "One reaction of two uncharged molecules in the gas. The first is a precursor for atomic layer or chemical vapour deposition, a fragment of one or the product of its earlier exchanges, and the other a co-reactant, etchant, by-product or radical that it may meet. Such reactions run where doses overlap, and are only analogues of those on a surface. The reaction was listed by rule, so the same pair may react faster in another way, and its molecules may never have been made. Each is taken as a monomer, though some, such as BH3 and many of Al's, dimerise. Formulas show which atoms are joined, and no multiple bonds.", "method": {"program": "PySCF 2.15.1, in Gaussian basis sets with density fitting. Elements beyond Kr have scalar-relativistic core potentials, and lighter ones no relativity.", "search": "The learned potential OrbMol-v2 searched each molecule's shapes, conformers and spins. It sought the path from random guesses with the bonds half made, and by drawing the free molecules together, and followed each saddle down on both sides. Isomers of one complex are taken to interconvert freely.", "structures": "The lowest few forms of each molecule and the lowest path's saddles were relaxed in ωB97X-D3(BJ), in def2-TZVP with def2-SVP on C and H. So were that path's intermediates, and the reactants' complex and the deepest one where the potential binds them by over 34 kJ/mol, in one whole spin. That functional also gave the harmonic vibrations (by finite differences), the dipoles, the Mayer bond orders and the Hirshfeld charges, whose free atoms are spherical, spin-restricted Hartree–Fock ones.", "energies": "Single points on those structures in def2-TZVPD, with no counterpoise correction. ωB97M-V is the main method, and each molecule has the spin that is lowest in it. Open shells are unrestricted, and so is a singlet saddle, pair's complex or molecule with a partly filled d shell, where ωB97X-D3(BJ) finds that lower. Those states were tested for stability only in that functional, from which the others start. The d⁰ molecules of Cr, Ru and Os were tested too, unless a doubt says otherwise, but are taken as open shells only where all four functionals prefer that by 8 kJ/mol or more, since exact exchange favours it. Other singlet molecules are restricted and untested. r²SCAN has no exact exchange, and usually puts barriers too low. Spin–orbit coupling is left out, but for the levels of free O, OH and halogen atoms, which are from separate first-order PBE0 runs in our DFT code.", "CCSD(T)": "On restricted Hartree–Fock orbitals with a frozen core, in def2-TZVPP, plus MP2's change on going to def2-QZVPP. It isn't extrapolated to a complete basis. Transition metals' outer s and p shells, and the d shells of Ga to Br and In to I, are correlated in these valence bases with no counterpoise correction, which overbinds their saddles and complexes (by up to 26 kJ/mol, or 39%, in a few tests in MP2).", "thermal_terms": "Ideal gases at 1 bar, of rigid rotors with unscaled harmonic vibrations, each in one conformer. The entropy of modes under about 100 cm⁻¹ is damped by Grimme's formula. All the methods share these terms.", "rates": "Transition-state theory from the free reactants over each saddle, with Eckart's tunnelling. That is in series with their meeting, as hard spheres 5 Å across, and with the products' parting, by detailed balance with such a meeting (or for a single product, with its falling apart at kT/h). They're forward rates, in the limit of high pressure, with any complex in a steady state. An error of 10 kJ/mol changes one eightfold at 300 °C. The shared entropies' error can be tenfold too, and isn't in the spread."}, "known_errors": ["Against measurements on small molecules, ωB97M-V missed three of our five marks. Its reaction enthalpies are off by 7 kJ/mol on average (8%) in 27 cases with no transition metal, which passed, and by 20 (24%) in 14 with one, which missed. Its 16 rates of abstraction are off threefold on average, which passed. Its 12 other rates are off twentyfold, and their changes between like cases by 106%, which missed. The worst are its only two of transition metals: Ti(NMe2)4 with NH3 is ten million times too slow, for no known reason, and Fe(CO)4 with H2, which changes spin, 20,000 times too fast. Its 20 activation energies are off by 7 kJ/mol (42%), which missed. In that order CCSD(T), which lacks that Ti case, is off by 6%, 16%, elevenfold, eightfold and 21%. Four more cases have no calculated rate. Nearly all the rates are of silanes and germanes, and none is of Mo, W, Ru, Rh or Ir, nor of an exchange between centres, a silylation, an addition to an oxo or a transfer of O.", "In 47 random cases with a rate, most of them small, a separate search from other random starts gave one over ten times higher in 1 (2%), by 300,000 times, and over ten times lower in 2.", "DFT refines only the potential's lowest saddle for a stage, unless that fails. "], "molecules": {"RhCp(CO)2": {"spin": "singlet", "reacting_bonds": ["Rh–C 2.23 Å, order 0.39; summed over that group's 5 donor atoms, 1.68"], "charges_e": ["Rh +0.21"], "dipole_D": 2.34, "symmetry_number": 1}, "Al(CH3)3": {"spin": "singlet", "reacting_bonds": ["Al–C 1.96 Å, order 1.05"], "dipole_D": 0.01, "symmetry_number": 6}, "Rh(CH3)(CO)2": {"spin": "singlet", "reacting_bonds": ["Rh–C 2.04 Å, order 0.86"], "charges_e": ["Rh +0.23"], "dipole_D": 1.85, "symmetry_number": 1}, "Al(CH3)2Cp": {"spin": "singlet", "reacting_bonds": ["Al–C 2.26 Å, order 0.42; summed over that group's 5 donor atoms, 1.88"], "charges_e": ["Al +0.50"], "dipole_D": 0.93, "symmetry_number": 1}}, "reaction_enthalpy_at_298_K_kJ_mol": {"ωB97M-V": 149.8, "PW6B95-D3(BJ)": 144.2, "PBE0-D3(BJ)": 147.1, "r²SCAN-D4": 150.2, "CCSD(T)": 173.5, "range": "29.3 kJ/mol, 19% of their mean size", "signs": "agree"}, "of_which_zero_point_kJ_mol": -1.2, "reaction_entropy_at_298_K_J_mol_K": 16.3, "ωB97M-V_reaction_free_energy_at_1_bar_kJ_mol": {"100 °C": 143.7, "200 °C": 142.1, "300 °C": 140.6, "400 °C": 139.0}, "paths": [{"whole_spin": "singlet", "tries": 64, "path": "The lowest found. A lower one may exist.", "stages": [{"saddle_between": "the reactants' complex and the products' complex, by descents in DFT", "imaginary_mode_cm-1": "48i", "enthalpy_over_the_free_reactants_at_298_K_kJ_mol": {"ωB97M-V": 54.0, "PW6B95-D3(BJ)": 53.4, "PBE0-D3(BJ)": 47.3, "r²SCAN-D4": 45.3, "range": "8.7 kJ/mol, 17% of their mean size", "signs": "agree"}, "of_which_zero_point_kJ_mol": 5.1, "entropy_at_298_K_J_mol_K": -200.0, "parting": ["Rh–C 2.22 Å, order 0.47; summed over that group's 5 donor atoms, 0.87", "Al–C 2.29 Å, order 0.38"], "forming": ["Rh–C 2.16 Å, order 0.72", "Al–C 2.50 Å, order 0.27"], "other_bonds_between_the_two": ["Rh–Al 2.37 Å, order 0.49"], "charge_on_the_first_reactants_atoms_e": 0.06, "structure_Å": "Rh 0.00 0.00 0.00; C -2.00 0.45 2.94; H -3.03 0.46 3.28; C -1.32 1.50 2.36; H -1.71 2.51 2.20; C 0.02 1.04 1.96; H 0.87 1.69 2.20; C 0.09 -0.35 2.43; H 1.00 -0.97 2.43; C -1.13 -0.70 2.97; H -1.39 -1.68 3.38; C 0.13 -0.54 -1.79; O 0.26 -0.78 -2.90; C -1.93 -0.08 -0.03; O -3.06 -0.10 -0.15; Al 0.91 2.19 -0.07; C 2.17 3.35 0.88; H 1.63 4.17 1.38; H 2.80 2.87 1.65; H 2.85 3.83 0.16; C 0.00 3.03 -1.59; H 0.26 2.52 -2.53; H 0.26 4.10 -1.70; H -1.09 2.96 -1.49; C 2.14 0.26 -0.07; H 2.60 0.46 0.91; H 2.43 -0.76 -0.37; H 2.67 0.90 -0.81"}], "lowest_complexes_found": [{"what": "the reactants' complex", "enthalpy_over_the_free_reactants_at_298_K_kJ_mol": {"ωB97M-V": -55.8, "PW6B95-D3(BJ)": -54.0, "PBE0-D3(BJ)": -52.3, "r²SCAN-D4": -51.1, "range": "4.7 kJ/mol, 9% of their mean size", "signs": "agree"}, "entropy_at_298_K_J_mol_K": -194.3, "parting": ["Rh–C 2.21 Å, order 0.43; summed over that group's 5 donor atoms, 1.85", "Al–C 1.98 Å, order 1.06"], "forming": ["Rh–C 3.65 Å, order 0.00", "Al–C 3.25 Å, order 0.00"], "other_bonds_between_the_two": ["Rh–Al 2.74 Å, order 0.15"], "charge_on_the_first_reactants_atoms_e": 0.36}, {"what": "an intermediate with both the old and the new bonds, off the path that was found", "enthalpy_over_the_free_reactants_at_298_K_kJ_mol": {"ωB97M-V": 18.8, "PW6B95-D3(BJ)": 15.8, "PBE0-D3(BJ)": 12.1, "r²SCAN-D4": 11.9, "range": "6.9 kJ/mol, 47% of their mean size", "signs": "agree"}, "entropy_at_298_K_J_mol_K": -197.2, "parting": ["Rh–C 2.38 Å, order 0.35; summed over that group's 5 donor atoms, 0.71", "Al–C 2.21 Å, order 0.43"], "forming": ["Rh–C 2.17 Å, order 0.65", "Al–C 2.14 Å, order 0.53; summed over that group's 5 donor atoms, 0.78"], "other_bonds_between_the_two": ["Rh–Al 2.68 Å, order 0.21"], "charge_on_the_first_reactants_atoms_e": 0.15}]}], "rates": {"°C": [100, 200, 300, 400], "log10_rate_constant_cm3_per_molecule_and_s": {"ωB97M-V": [-29.7, -25.2, -22.3, -20.7], "PW6B95-D3(BJ)": [-28.9, -24.6, -21.9, -20.5], "PBE0-D3(BJ)": [-29.3, -24.9, -22.1, -20.3], "r²SCAN-D4": [-29.8, -25.3, -22.3, -20.4], "range": [0.9, 0.7, 0.4, 0.4]}, "ωB97M-V_log10_chance_per_collision": [-20.2, -15.8, -12.9, -11.3], "ωB97M-V_limited_at_300_°C_by": "the products' parting, so this is only a ceiling, and the need to line up can make the real rate far lower", "ωB97M-V_tunnelling_factor_at_the_highest_saddle": [1.0, 1.0, 1.0, 1.0]}, "doubts": ["Some of these results are doubtful; see the notes after them."], "notes_on_the_results": {"doubts": ["On the potential the singlet saddle's descent towards the reactants stops in a strained form, about 60 kJ/mol over them. The way between the two wasn't sought, so the barrier may be higher."]}, "run_times": ["search over shapes, conformers and spins, with the learned potential OrbMol-v2, 4 runs (9 to 19 atoms): 26 to 73 s each on 4 vCPUs (AMD EPYC, Intel Xeon).", "ωB97X-D3(BJ) relaxations and vibrations, and single points in four functionals, in PySCF, 3 runs (9 to 19 atoms): 251 to 1,182 s each on 8 vCPUs (AMD EPYC).", "ωB97X-D3(BJ) relaxations and vibrations, and single points in four functionals, in PySCF (13 atoms): 320 s on 4 vCPUs (AMD EPYC).", "search for a reaction's path, with the learned potential OrbMol-v2 (28 atoms): 1,348 s on 16 vCPUs (AMD EPYC).", "ωB97X-D3(BJ) saddle search and vibrations, and single points in four functionals, in PySCF (28 atoms): 9,298 s on 16 vCPUs (AMD EPYC).", "ωB97X-D3(BJ) single points along a path, in PySCF (28 atoms): 944 s on 16 vCPUs (AMD EPYC).", "ωB97X-D3(BJ) relaxation of a complex, its vibrations, and single points in four functionals, in PySCF, 2 runs (28 atoms): 3,733 to 4,500 s each on 16 vCPUs (AMD EPYC, Intel Xeon).", "CCSD(T) in a triple-zeta basis, and MP2 in that and a quadruple-zeta one, in PySCF (15 atoms): 4,717 s on 32 vCPUs (Intel Xeon).", "CCSD(T) in a triple-zeta basis, and MP2 in that and a quadruple-zeta one, in PySCF (13 atoms): 398 s on 8 vCPUs (AMD EPYC).", "CCSD(T) in a triple-zeta basis, and MP2 in that and a quadruple-zeta one, in PySCF, 2 runs (9 to 19 atoms): 1,236 to 1,857 s each on 16 vCPUs (AMD EPYC)."]}